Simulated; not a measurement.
{"property": "ideal tensile strength", "host": "PtAl2", "host_structure": "fluorite-type", "load": "tension along [1 1 1]", "series": ["Ideal strengths of fluorite-type PtAl2", "The ideal strength of fluorite-type crystals in tension along [1 1 1]"], "definition": "The crystal is stretched along [1 1 1], which is z, with its atoms and the other five stresses relaxed. The x axis is along [1 -1 0]. The ideal strength is the first peak of the true stress against the engineering strain, along a path that keeps the cell's periodicity and the symmetry that the load leaves. It is an upper bound for a crystal with no defects, and real ones usually fail far below it.", "method": "r²SCAN, PBEsol and RPBE each relaxed the crystal and followed its own path, in VASP 6.6.1 (a patched build), in a cell of 3 atoms with 2,744 k-points and Methfessel–Paxton smearing of 0.2 eV. All values are from plane waves to 600 eV and the PAW datasets Pt_sv_GW and Al. Stresses were corrected for the basis's Pulay stress. An optimiser of ours relaxed whatever the load's symmetry leaves free, until what was left should change the stress by about 1% or 0.02 GPa, though a point, even the peak, can be some 6% high where the crystal is about to give way. The highest point was then nudged, within that symmetry, and relaxed again more tightly. A fall of under 2% or 0.12 GPa isn't counted as a peak. The peak is the highest calculated point, so its strain can be off by half a step, and its stress can be about 2% low. The runs had no spin, and at the highest stress a start from parallel moments found no lower state. r²SCAN's path was tested near its highest stress, and further back if it was unstable there. The test took the phonons by finite displacements (Phonopy), at the 8 wavevectors of a supercell of 24 atoms with 200 k-points, and long waves in every direction from the elastic constants under that stress. It misses instabilities at other wavevectors, and any that has healed by that strain. Wavevectors are in the conventional cell's reciprocal vectors. There is no spin–orbit coupling, zero-point motion or temperature.", "known_errors": "On the cases calculated so far, the main method missed its check against published measurements, most of them taken from abstracts or at second hand: the limit in tension should be at least the strength of the best whiskers, nanowires and sheets, and was 2.4 times that at the median of 31 axes. But it was over 10% below in 5, mostly fcc metals along [1 1 0], whose measurements are themselves doubtful. Over all, the order was right in 84% of the pairs whose measurements differ by over 30%. In a sample of cases, a finer k-mesh with less smearing moved most peaks by under 1%, but several metals' by up to 7%. Where a curve pauses, the mesh can also decide whether that pause counts as the first peak, and so change the value severalfold. Single points in a second code, our DFT code, on the same structures gave most peak stresses within 2%, and all over 1 GPa within 6%. A metal's first slope is less certain than its peak. ", "peak_stress_GPa": {"r2SCAN": 18.6, "PBEsol": 17.3, "RPBE": 15.3}, "agreement": "The methods span 3.3 GPa, or 19% of their mean size.", "strain_at_the_peak_percent": {"r2SCAN": 32.5, "PBEsol": 32.5, "RPBE": 32.5}, "how_the_path_ends": {"r2SCAN, PBEsol and RPBE": "The stress passes through a smooth peak."}, "earlier_instability": "In r²SCAN the path becomes unstable at about 15.4% strain and 14.1 GPa, which is 76% of its highest stress, by a soft phonon at q = (0.5, 0.5, -0.5). Beyond that the crystal would leave this path. It may fail there, or turn into a less symmetric form that carries more, which wasn't followed.", "peak_stress_over_modulus_under_this_load_r2SCAN": 0.138, "unstrained_crystal": {"space_group": "Fm-3m (225)", "conventional_cell_to_which_the_indices_refer": {"r2SCAN": {"a_ang": 5.899}, "PBEsol": {"a_ang": 5.896}, "RPBE": {"a_ang": 5.977}}, "modulus_under_this_load_from_the_elastic_constants_r2SCAN_GPa": 135, "the_same_from_a_parabola_through_the_path's_first_three_points_r2SCAN_GPa": 142, "structure_r2SCAN": {"cell_ang": [[-2.086, -1.204, 3.406], [2.086, -1.204, 3.406], [0.0, 2.408, 3.406]], "atoms_ang": ["Pt 0.000 0.000 0.000", "Al 0.000 0.000 2.554", "Al 0.000 0.000 7.663"]}}, "path_r2SCAN": {"columns": ["strain_percent", "stress_GPa", "energy_meV_per_atom", "volume_change_percent", "strain_along_x_percent", "strain_along_y_percent", "the_Pt–Al_bond_that_stretches_most_ang"], "rows": ["0.0 | 0.0 | 0.0 | 0.0 | 0.0 | 0.0 | 2.554", "1.0 | 1.35 | 0.7 | 0.3 | -0.3 | -0.3 | 2.567", "2.5 | 3.13 | 4.3 | 0.7 | -0.9 | -0.9 | 2.585", "5.0 | 6.17 | 16.4 | 1.4 | -1.7 | -1.7 | 2.62", "7.5 | 8.88 | 35.7 | 2.1 | -2.5 | -2.5 | 2.657", "10.0 | 11.0 | 60.5 | 2.7 | -3.4 | -3.4 | 2.695", "12.5 | 12.4 | 89.5 | 3.0 | -4.3 | -4.3 | 2.734", "15.0 | 13.9 | 121.5 | 3.4 | -5.2 | -5.2 | 2.783", "17.5 | 15.2 | 156.2 | 4.0 | -5.9 | -5.9 | 2.836", "20.0 | 15.9 | 192.8 | 4.5 | -6.7 | -6.7 | 2.893", "22.5 | 16.7 | 230.3 | 5.2 | -7.3 | -7.3 | 2.955", "25.0 | 17.6 | 269.6 | 6.2 | -7.8 | -7.8 | 3.025", "27.5 | 18.3 | 310.2 | 7.4 | -8.2 | -8.2 | 3.1", "30.0 | 18.5 | 351.6 | 8.8 | -8.5 | -8.5 | 3.181", "32.5 | 18.6 | 393.1 | 10.3 | -8.8 | -8.8 | 3.262", "35.0 | 18.3 | 434.0 | 11.9 | -9.0 | -9.0 | 3.348", "37.5 | 17.3 | 473.6 | 13.5 | -9.1 | -9.1 | 3.434"]}, "tests_of_stability_r2SCAN": {"columns": ["strain_percent", "lowest_phonon", "stiffness_of_the_softest_long_wave_GPa"], "rows": ["10.0 | 1.26 THz at q = (0.5, 0.5, -0.5) | 7.0", "15.0 | 0.29 THz at q = (0.5, 0.5, -0.5) | 0.8", "17.5 | 0.71i THz at q = (0.5, 0.5, -0.5) | 1.5", "27.5 | 3.24i THz at q = (0.5, 0.5, -0.5) | -9.5"]}, "path_PBEsol_strain_percent_and_stress_GPa": "0.0 -0.01; 1.0 1.27; 2.5 2.99; 5.0 5.8; 7.5 8.31; 10.0 10.3; 12.5 11.8; 15.0 12.9; 17.5 13.9; 20.0 14.6; 22.5 15.4; 25.0 16.3; 27.5 16.9; 30.0 17.1; 32.5 17.3; 35.0 17.0; 37.5 15.6", "path_RPBE_strain_percent_and_stress_GPa": "0.0 0.01; 1.0 1.18; 2.5 2.74; 5.0 5.33; 7.5 7.64; 10.0 9.56; 12.5 10.9; 15.0 11.9; 17.5 12.7; 20.0 13.3; 22.5 13.9; 25.0 14.6; 27.5 15.1; 30.0 15.2; 32.5 15.3; 35.0 15.0; 37.5 13.9", "at_the_highest_stress_r2SCAN": {"space_group": "R-3m (166)", "stresses_xx_yy_zz_yz_xz_xy_GPa_tension_positive": [0.0, 0.0, 18.6, 0.0, 0.0, 0.0], "bonds_in_the_cell_with_their_lengths_unstrained_and_here_ang": ["2 Pt–Al: 2.55 to 3.26", "3 Al–Al: 2.95 to 3.33", "3 Al–Al: 2.95 to 2.98", "6 Pt–Al: 2.55 to 2.53"], "structure": {"cell_ang": [[-1.903, -1.098, 4.513], [1.903, -1.098, 4.513], [0.0, 2.197, 4.513]], "atoms_ang": ["Pt 0.000 0.000 0.000", "Al 0.000 0.000 3.262", "Al 0.000 0.000 10.276"]}}, "run_times": ["r²SCAN relaxation of the crystal, in VASP (3 atoms): 270 s on 16 vCPUs (AMD EPYC).", "r²SCAN relaxations along the path, in VASP, 2 runs (3 atoms): 1,232 to 1,426 s each on 16 vCPUs (AMD EPYC).", "r²SCAN single point at the peak, and a trial of moments, in VASP (3 atoms): 284 s on 16 vCPUs (AMD EPYC).", "r²SCAN phonons and stiffness of the unstrained crystal, in VASP (24 atoms): 1,418 s on 32 vCPUs (AMD EPYC).", "r²SCAN phonons and stiffness of the strained crystal, in VASP, 4 runs (24 atoms): 1,908 to 2,933 s each on 32 vCPUs (AMD EPYC).", "PBEsol relaxation of the crystal, in VASP (3 atoms): 20 s on 16 vCPUs (Intel Xeon).", "PBEsol relaxations along the path, in VASP (3 atoms): 702 s on 16 vCPUs (AMD EPYC).", "RPBE relaxation of the crystal, in VASP (3 atoms): 33 s on 16 vCPUs (AMD EPYC).", "RPBE relaxations along the path, in VASP (3 atoms): 673 s on 16 vCPUs (Intel Xeon)."]}